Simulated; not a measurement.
{"property": "nucleation of a metal on a surface: a small cluster, flat against heaped", "metal": "Zn", "atoms": 2, "substrate": "bare wurtzite ZnO(10-10)", "series": ["Zn clusters on bare wurtzite ZnO(10-10), by the number of atoms", "Clusters of 2 atoms on bare wurtzite ZnO(10-10), by the metal", "Clusters of 2 Zn atoms, by the substrate"], "slab": "The slab was cut from the bulk crystal, with 4 bilayers, of which the lowest 2 are held. Its back is bare and relaxed. Its cell has 128 atoms.", "method": "Plane-wave PAW DFT, with a dipole correction, a 2×2 k-mesh shifted off Γ and 0.03 eV of Gaussian smearing, from which the energies are extrapolated to none. r²SCAN+rVV10 (cutoff 570 eV) chose the structures. PBEsol (510 eV) and rev-vdW-DF2 (510 eV) relaxed those again wherever they give a value, with no wider search. All are on r²SCAN+rVV10's lattice. HSE06+D3(BJ) (510 eV) gives single points on r²SCAN+rVV10's structures. In the DFT code each final energy had a search for lower electronic states with collinear spins, which doesn't try every magnetic order. There is no spin–orbit, zero-point or thermal term, and no vibrations were calculated. The free atom is in each method's lowest state, which needn't be the real atom's.", "search": "The learned potentials PET-MAD-S v1.6.0 and PET-OMat-S v1.0.0 (with D3) and a third one relaxed 350 random, grown and altered starts, and any that split or came within 4.3 Å of its periodic image was dropped. r²SCAN+rVV10 at 450 eV on a 1×1 k-mesh shifted off Γ began to relax 13 of their low structures, and went on with 5, of which 3 had the full settings. A potential also chose some of the relaxations' steps, but every structure here ends on DFT's own forces (at most 0.06 eV/Å, or 0.08 in the other relaxed methods).", "definitions": "A cluster is heaped if an atom sits on top of others, or stands over 1.2 Å above one and clearly further from the slab, so an upright one counts. Any other is called flat, and can be tilted, puckered or even three-dimensional. Either may be a saddle. One under which a bond of the slab has parted counts apart, as reacted. Reactions, alloying and defects weren't searched for. But for their difference, the energies are of the lower of flat and heaped, and a positive binding is a gain.", "known_errors": "This method missed our own marks against measurements. In r²SCAN+rVV10, dimers' binding on metals had a median error of 47% (0.09 eV; always guessing the measured median gives 34%), too strong in 6 of 14, with the right sign in 10 of 11 changes over 0.1 eV. Lone atoms' binding, nearly all on metals, had a median error of 26% (0.53 eV; always guessing the measured median gives 15%), too strong in 21 of 26, with the right sign in 48 of 62 changes over 0.1 eV. Whether the flat cluster of six is the lower gave the observed wetting in 50 of 59 pairs, and wrongly said 'wets' in 9 and 'does not wet' in 0, while guessing that metals alone are wetted gets 50. No nitride, silica or passivated face was among these. A search of twice the effort from another seed, on 25 random pairs of this sort, ended over 0.1 eV lower for 8 of 129 structures and as much higher for 1 (by at most 1.2 eV, or 11% of that one's binding against free atoms). It found 6 forms that the first hadn't, and missed 3. With a denser mesh (and a metal one layer thicker) or a wider sheet, the binding per atom of 12 clusters of four against free atoms moved by at most 0.09 eV (2%). Heaped less flat moved by at most 0.11 eV (10% of its mean size), but for one case whose new search missed the lowest heap, by 2.0 eV.", "energies_eV": {"heaped less flat, for the whole cluster (positive if flat is lower)": {"r²SCAN+rVV10": 0.51, "PBEsol": 0.4, "HSE06+D3(BJ)": 0.38}, "binding per atom, against lone adatoms": {"r²SCAN+rVV10": -0.07, "PBEsol": -0.05, "HSE06+D3(BJ)": -0.06}, "binding of the last atom, against a lone adatom": {"r²SCAN+rVV10": -0.14, "PBEsol": -0.1, "HSE06+D3(BJ)": -0.13}, "energy per atom over the bulk metal": {"r²SCAN+rVV10": 0.66, "PBEsol": 0.73}, "binding per atom, against free atoms": {"r²SCAN+rVV10": 1.02, "PBEsol": 0.86, "HSE06+D3(BJ)": 0.86}}, "agreement_on_the_sign": {"heaped less flat, for the whole cluster (positive if flat is lower)": "all 3 methods agree", "binding per atom, against lone adatoms": "all 3 methods agree"}, "changes_of_form": ["In rev-vdW-DF2 the flat cluster fell apart."], "structures_in_r²SCAN+rVV10": {"surface_cell_ang": [[12.9, 0.0], [0.0, 10.39]], "flat": {"shape": "a line", "raised_atoms": 0, "distances_between_neighbours_ang": [3.23], "each_atom's_nearest_in_the_slab_ang": ["O 2.04", "O 2.04"], "heights_over_the_clean_slab's_highest_atom_but_H_ang": [1.54, 1.54], "largest_move_of_a_slab_atom_but_H_ang": 0.42, "bader_charge_e": 0.52, "atoms'_Hirshfeld_moments_muB": [0.0, 0.0], "moment_of_the_cell_muB": 0.0, "highest_filled_and_lowest_empty_level_on_the_mesh_from_the_vacuum_eV": [-5.21, -3.98], "binding_within_the_cluster_lifted_off_and_frozen_eV": 0.07, "binding_of_that_frozen_cluster_to_the_slab_eV": 1.97, "distance_to_its_periodic_image_ang": 9.7, "atoms_from_its_middle_ang": ["Zn 1.62 0.00 0.00", "Zn -1.62 0.00 0.00"], "nearest_slab_atoms_ang": ["O -1.59 -1.41 -1.49", "O 1.59 -1.41 -1.48", "Zn 1.61 1.95 -1.47", "Zn -1.61 1.95 -1.47", "Zn -3.24 -0.73 -2.41", "Zn 3.24 -0.73 -2.41", "Zn 0.00 -0.69 -2.45", "O 3.19 1.22 -2.51", "O -3.19 1.22 -2.50", "O 0.00 1.25 -2.47"]}, "heaped": {"shape": "a line", "raised_atoms": 1, "distances_between_neighbours_ang": [2.57], "each_atom's_nearest_in_the_slab_ang": ["O 3.64", "O 2.00"], "heights_over_the_clean_slab's_highest_atom_but_H_ang": [3.56, 1.52], "largest_move_of_a_slab_atom_but_H_ang": 0.51, "bader_charge_e": 0.4, "atoms'_Hirshfeld_moments_muB": [0.0, 0.0], "moment_of_the_cell_muB": 0.0, "highest_filled_and_lowest_empty_level_on_the_mesh_from_the_vacuum_eV": [-5.03, -3.7], "binding_within_the_cluster_lifted_off_and_frozen_eV": 0.0, "binding_of_that_frozen_cluster_to_the_slab_eV": 1.53, "distance_to_its_periodic_image_ang": 9.3, "atoms_from_its_middle_ang": ["Zn 0.42 -0.66 1.02", "Zn -0.42 0.66 -1.02"], "nearest_slab_atoms_ang": ["O -0.50 -0.68 -2.50", "Zn -0.51 2.65 -2.38", "Zn 1.13 0.01 -3.44", "Zn -2.14 0.01 -3.42", "O 1.08 1.95 -3.50", "O -2.09 1.96 -3.50"]}}, "states_in_HSE06+D3(BJ)": {"flat": {"moment_of_the_cell_muB": 0.0, "highest_filled_and_lowest_empty_level_on_the_mesh_from_the_vacuum_eV": [-5.29, -3.48]}, "heaped": {"moment_of_the_cell_muB": 0.0, "highest_filled_and_lowest_empty_level_on_the_mesh_from_the_vacuum_eV": [-5.11, -3.23]}, "clean slab": {"band_edges_from_the_vacuum_on_a_2x2_mesh_through_Gamma_eV": [-6.7, -4.17]}, "D3's_part_of_heaped_less_flat_which_can_jump_with_coordination_eV": 0.12}, "lone_adatom": {"binding_against_the_free_atom_eV": {"r²SCAN+rVV10": 1.09, "PBEsol": 0.91, "rev-vdW-DF2": 0.79, "HSE06+D3(BJ)": 0.93}, "in_r²SCAN+rVV10": {"each_atom's_nearest_in_the_slab_ang": ["O 2.00"], "heights_over_the_clean_slab's_highest_atom_but_H_ang": [1.49], "largest_move_of_a_slab_atom_but_H_ang": 0.47, "bader_charge_e": 0.32, "atoms'_Hirshfeld_moments_muB": [0.0], "moment_of_the_cell_muB": 0.0, "highest_filled_and_lowest_empty_level_on_the_mesh_from_the_vacuum_eV": [-5.59, -4.01]}}, "free_atom's_unpaired_electrons": {"r²SCAN+rVV10": 0.0, "PBEsol": 0.0, "rev-vdW-DF2": 0.0, "HSE06+D3(BJ)": 0.0}, "bulk_metal_cohesive_energy_eV": {"r²SCAN+rVV10": 1.69, "PBEsol": 1.58, "rev-vdW-DF2": 1.1}, "clean_slab_in_r²SCAN+rVV10": {"band_edges_from_the_vacuum_on_a_2x2_mesh_through_Gamma_eV": [-5.91, -4.65]}, "run_times": ["relaxations with a learned potential, and not DFT, 5 runs (129 to 130 atoms): 1 to 10 s each on one shared H100.", "search for a cluster's structures on the learned potential PET-MAD-S v1.6.0, 2 runs (129 to 130 atoms): 240 to 666 s each on 8 vCPUs (AMD EPYC).", "search for a cluster's structures on the learned potential PET-OMat-S v1.0.0, 2 runs (129 to 130 atoms): 218 to 460 s each on 8 vCPUs (AMD EPYC).", "r²SCAN+rVV10 points of a first look at a cluster, in the DFT code, 8 runs (129 to 130 atoms): 9 to 23 s each on one H100.", "r²SCAN+rVV10 points of a first look at a cluster (first steps chosen on PET-MAD-S v1.6.0, corrected to them), in the DFT code, 5 runs (129 to 130 atoms): 21 to 36 s each on one H100.", "r²SCAN+rVV10 points of a first look at a cluster (first steps chosen on PET-OMat-S v1.0.0, corrected to them), in the DFT code, 8 runs (129 to 130 atoms): 18 to 29 s each on one H100.", "r²SCAN+rVV10 points that relax a cluster (first steps chosen on PET-MAD-S v1.6.0, corrected to them), in the DFT code, 2 runs (130 atoms): 14 to 17 s each on one H100.", "r²SCAN+rVV10 points that relax a cluster (first steps chosen on PET-OMat-S v1.0.0, corrected to them), in the DFT code, 2 runs (130 atoms): 14 to 16 s each on one H100.", "r²SCAN+rVV10 points that relax a cluster, in the DFT code (130 atoms): 10 s on one H100.", "r²SCAN+rVV10 points that relax a cluster, with the search for lower states (first steps chosen on PET-MAD-S v1.6.0, corrected to them), in the DFT code, 2 runs (129 to 130 atoms): 25 to 26 s each on one H100.", "r²SCAN+rVV10 points that relax a cluster, with the search for lower states (first steps chosen on PET-OMat-S v1.0.0, corrected to them), in the DFT code, 2 runs (130 atoms): 25 to 27 s each on one H100.", "PBEsol points that relax a cluster, with the search for lower states (first steps chosen on PET-MAD-S v1.6.0, corrected to them), in the DFT code, 2 runs (129 to 130 atoms): 24 to 27 s each on one H100.", "rev-vdW-DF2 points that relax a cluster, with the search for lower states (first steps chosen on PET-MAD-S v1.6.0, corrected to them), in the DFT code, 2 runs (129 to 130 atoms): 26 to 27 s each on one H100.", "HSE06+D3(BJ) single point of a cluster on its slab, with the search for lower states, in the DFT code, 3 runs (129 to 130 atoms): 62 to 64 s each on one H100.", "r²SCAN+rVV10 single points of a cluster lifted off its slab, with the search for lower states, in the DFT code, 2 runs (2 atoms): 9 to 11 s each on one H100.", "PBEsol points that relax a cluster, with the search for lower states (first steps chosen on PET-OMat-S v1.0.0, corrected to them), in the DFT code (130 atoms): 20 s on one H100.", "rev-vdW-DF2 points that relax a cluster, with the search for lower states (first steps chosen on PET-OMat-S v1.0.0, corrected to them), in the DFT code (130 atoms): 22 s on one H100.", "r²SCAN+rVV10 relaxation of a clean slab (128 atoms): 218 s on 16 vCPUs (AMD EPYC).", "test of whether clusters break a slab's bonds, on the learned potential PET-MAD-S v1.6.0 (132 atoms): 196 s on 4 vCPUs (AMD EPYC).", "test of whether clusters break a slab's bonds, on the learned potential PET-OMat-S v1.0.0 (132 atoms): 150 s on 4 vCPUs (AMD EPYC).", "drawing of a cluster's random starts, 14 runs (129 to 134 atoms): 2 to 4 s each on 4 vCPUs (AMD EPYC).", "PBEsol relaxation of a clean slab, 2 runs (128 atoms): 20 to 244 s each on 16 vCPUs (AMD EPYC).", "rev-vdW-DF2 relaxation of a clean slab, 2 runs (128 atoms): 34 to 273 s each on 16 vCPUs (AMD EPYC).", "r²SCAN+rVV10 single point of a clean slab, with the search for lower states, in the DFT code (128 atoms): 152 s on 16 vCPUs (AMD EPYC).", "r²SCAN+rVV10 states of a free atom in the DFT code (1 atoms): 24 s on 8 vCPUs (AMD EPYC).", "r²SCAN+rVV10 relaxation of a bulk metal in the DFT code (2 atoms): 16 s on 8 vCPUs (AMD EPYC).", "r²SCAN+rVV10 single point of a clean slab, for its band edges, in the DFT code (128 atoms): 11 s on one H200.", "PBEsol single point of a clean slab, with the search for lower states, in the DFT code (128 atoms): 90 s on 16 vCPUs (AMD EPYC).", "PBEsol states of a free atom in the DFT code (1 atoms): 13 s on 8 vCPUs (AMD EPYC).", "PBEsol relaxation of a bulk metal in the DFT code (2 atoms): 9 s on 8 vCPUs (AMD EPYC).", "rev-vdW-DF2 single point of a clean slab, with the search for lower states, in the DFT code (128 atoms): 140 s on 16 vCPUs (AMD EPYC).", "rev-vdW-DF2 states of a free atom in the DFT code (1 atoms): 20 s on 8 vCPUs (AMD EPYC).", "rev-vdW-DF2 relaxation of a bulk metal in the DFT code (2 atoms): 12 s on 8 vCPUs (AMD EPYC).", "HSE06+D3(BJ) single point of a clean slab, with the search for lower states, in the DFT code (128 atoms): 55 s on one H200.", "HSE06+D3(BJ) states of a free atom in the DFT code (1 atoms): 50 s on 8 vCPUs (AMD EPYC).", "HSE06+D3(BJ) single point of a clean slab, for its band edges, in the DFT code (128 atoms): 12 s on one H200."]}